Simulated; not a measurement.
{"formula": "CrTiSe3", "space_group": "P2_1/m", "property": "Bader charges", "method": {"name": "r²SCAN, with Bader's analysis of the density", "program": "our DFT code", "known_error": "In our tests on over 100 crystals, our DFT code's and VASP's mean charges of an element differed by 0.01 e in the median, and by about 0.3 e at most, in perchlorates, where our DFT code's match a calculation with all the electrons."}, "notes": ["Sites are numbered by element in the order of the structure's list, and are given only where an element's atoms differ by 0.05 e or more.", "A Bader charge is not an oxidation state: in a salt it's usually smaller, and in an alloy it also counts how the atoms share the space.", "Our own script averages the atoms' charges, and gives any maximum of the density on a bond between two like atoms of a non-metal or metalloid to those atoms.", "Electrons between the atoms, as in an electride, count as an atom's unless the density has a maximum there.", "The remaining notes are on the crystal's structure and ground state.", "r²SCAN can give a metal moments that are too large, or that the real one lacks, and can choose the wrong order."], "caution": "The crystal's structure or ground state is in some doubt; see the notes after the results.", "values": {"mean_charges_e": {"Cr": 1.22, "Ti": 1.6, "Se": -0.94}, "charges_of_unlike_sites_e": {"Se1": -1.02, "Se2": -0.94, "Se3": -0.86}, "mean_basin_volumes_Å3": {"Cr": 10.9, "Ti": 10.3, "Se": 27.7}}, "structure": {"cell": {"a": 6.501, "b": 3.639, "c": 9.076, "beta": 104.04}, "sites": [["Cr", "2e", 0.23, 0.25, 0.4864], ["Ti", "2e", 0.373, 0.25, 0.854], ["Se", "2e", 0.5344, 0.25, 0.3424], ["Se", "2e", 0.7529, 0.25, 0.9973], ["Se", "2e", 0.9861, 0.25, 0.6646]], "relaxed_in": "r²SCAN", "starting_structure": "a guess, made by putting other elements into another crystal's structure, and relaxing or resizing it with learned potentials"}, "ground_state": {"method": "r²SCAN", "program": "our DFT code", "energy_above_hull_meV_per_atom": 3, "magnetic_order": "ferromagnetic"}, "notes_on_the_results": {"notes": ["The remaining notes are on the crystal's structure and ground state.", "The ground state's bands, in r²SCAN, touch or overlap only slightly, and that functional can close a real gap."]}, "run_times": {"this_property": ["Our DFT code, r²SCAN single point with Bader charges (10 atoms, 432 k-points, spin-polarised): 64 s on 16 vCPUs (AMD EPYC)."]}}